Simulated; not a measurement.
{"material": "P6₃mc BeO(10-10) on Pnnm FeAs₂(010)", "family": "junctions of semiconductors and insulators", "design": {"substrate": "FeAs2", "film": "BeO", "fit": 1}, "method": "One abrupt interface between two stoichiometric slabs in vacuum, at 0 K, with the film strained to the substrate. Indices are on the axes of each space group's standard setting. Each crystal was relaxed beforehand in r²SCAN+rVV10 in VASP. The learned potential PET-MAD ranked its faces and endings, and with D3 chose the arrangement, and but for magnetic metals and some other magnets set the film's thinning and inner displacements and each slab's far face, which DFT holds as they are. r²SCAN+rVV10 in our DFT code (PAW, 480 eV, dipole correction) relaxed up to 6 Å on each side of the interface, and the same atoms of each slab alone, for up to three pairs of endings. The values are those of the pair with the highest work of separation less the cost of its two cuts, which is the potential's less what the bare slabs gain in DFT. Band edges are those of the unstrained bulk crystals in HSE06, plus any spin–orbit shift from r²SCAN in VASP, lined up by the atoms' potentials in each slab's middle, and followed to the interface along any field there.", "check_against_measurements": {"summary": "The valence offsets were compared with published measurements on 103 pairs, whatever face was measured, and the conduction offsets on 40, many of them derived from measured gaps. They were 0.91 and 0.93 eV off (root mean square). Half of the valence offsets were within 0.38 eV, but 19 missed by over 1 eV, and the worst by 3.9 eV. Sorted afterwards, those with a face that is said to be made neutral by a partly filled plane, or with a warning of a field, did no better than predicting no change, and those with a gap of over 6 eV were about 1.2 eV off. The work and the dipole are unchecked. About a fifth of the library was added after this comparison: most of its magnets, ordered alloys and semimetals, every crystal of over 24 atoms, and those with Pr, Nd or a noble gas.", "properties": {"valence offset": {"bar": "missed, with a mean error in a change of 0.92 eV, against a bar of 0.35 and 1.76 for predicting no change", "least_change_taken_as_resolved": "0.95 eV"}, "conduction offset": {"bar": "missed, with a mean error in a change of 0.70 eV, against a bar of 0.35 and 1.42 for predicting no change", "least_change_taken_as_resolved": "0.95 eV"}}}, "warnings": ["FeAs₂ is taken to have no magnetic order, and so has no spin here, whether or not r²SCAN would give it a moment.", "Nothing tests how far the two crystals would react in time, or whether this interface could be grown. Other faces, endings or oxygen contents can give very different values."], "caution": "Some of these results are doubtful; see the notes after them.", "substrate": {"formula": "FeAs2", "space_group": "Pnnm", "lattice_lengths_A": [5.241, 5.952, 2.864], "face": "(010)", "cells_in_the_ending": 1, "outer_planes_before_relaxing": "As, Fe at 0.8 Å, As at 1.6 Å, As at 3.0 Å", "on_the_relaxed_bare_face": "each element's outermost atom lies at a depth of 0.0 Å for As and 1.0 Å for Fe", "hse06_gap_eV": 1.32, "r2scan_rvv10_gap_without_spin_orbit_coupling_eV": 0.52, "spin_orbit_coupling_included": true, "bare_ionisation_energy_eV": 5.91, "bare_electron_affinity_eV": 4.59}, "film": {"formula": "BeO", "space_group": "P6_3mc", "lattice_lengths_A": [2.689, 2.689, 4.366], "face": "(10-10)", "cells_in_the_ending": 1, "outer_planes_before_relaxing": "BeO, BeO at 0.8 Å, BeO at 2.3 Å", "on_the_relaxed_bare_face": "each element's outermost atom lies at a depth of 0.0 Å for O and 0.2 Å for Be", "note": "The lattice lengths are the unstrained crystal's, and the bare levels the strained film's.", "hse06_gap_eV": 9.59, "r2scan_rvv10_gap_without_spin_orbit_coupling_eV": 8.51, "spin_orbit_coupling_included": false, "bare_ionisation_energy_eV": 8.46, "bare_electron_affinity_eV": -1.13}, "fit": "4 cells of BeO(10-10) on 3 of FeAs₂(010), with [1-210] along [100], in 45.0 Å² and 184 atoms; the film is strained by −1.6% and −2.5% in the plane and +1.0% along its normal", "values": {"valence_offset_eV": -2.64, "conduction_offset_eV": 5.63, "work_of_separation_J_per_m2": 0.35, "shortest_distance_across_A": 2.51, "interface_dipole_eV": -0.09, "alignment": "straddling (type I), with the lower conduction edge in FeAs₂ and the higher valence edge in FeAs₂"}, "standard_errors": {}, "definitions": {"valence_offset_eV": "The film's valence edge less the substrate's.", "conduction_offset_eV": "The film's conduction edge less the substrate's.", "work_of_separation_J_per_m2": "The energy to part the interface into two relaxed slabs, with the film still strained.", "shortest_distance_across_A": "The shortest distance between an atom of the substrate and one of the film.", "interface_dipole_eV": "How far joining raises the film's levels against the substrate's, from where a common vacuum level puts them."}, "search": ["the learned potential PET-MAD, with D3's dispersion, relaxed 32 placings, and has a work of separation of 0.63 J/m² for this one", "FeAs₂ ends, before relaxing and in one cell of its face, in As, Fe at 0.8 Å, As at 1.6 Å, As at 3.0 Å", "BeO ends, before relaxing and in one cell of its face, in BeO, BeO at 0.8 Å, BeO at 2.3 Å"], "other_endings": [], "bonding": "shortest distance across 2.51 Å (Be–As, the film's atom first); contacts within 1.17 times their covalent radii and 0.7 Å of both atoms' shortest: Be–As 2.2 per nm² at 2.51 Å", "structure": {"cell_A": [[0.0, 5.241, 0.0], [-8.591, 0.0, 0.0], [0.0, 0.0, 53.76]], "symbols": "As Fe As As Fe As As Fe As As Fe As As Fe As As Fe As As Fe As As Fe As As Fe As As Fe As As Fe As As Fe As As Fe As As Fe As As Fe As As Fe As As Fe As As Fe As As Fe As As Fe As As Fe As As Fe As As Fe As As Fe As Be O Be O Be O Be O Be O Be O Be O Be O Be O Be O Be O Be O Be O Be O Be O Be O Be O Be O Be O Be O Be O Be O Be O Be O Be O Be O Be O Be O Be O Be O Be O Be O Be O Be O Be O Be O Be O Be O Be O Be O Be O Be O Be O Be O Be O Be O Be O Be O Be O Be O Be O Be O Be O Be O Be O Be O", "substrate_atoms": 72, "positions_from_the_learned_potential_A": [[-5.72, 4.29, 7.19], [-4.3, 2.69, 8.15], [-5.72, 0.96, 8.83], [-4.29, 3.56, 10.22], [-5.72, 0.0, 11.01], [-4.29, 1.67, 11.83], [-5.73, 4.31, 13.15], [-4.3, 2.62, 13.96], [-5.73, 0.94, 14.78], [-4.3, 3.56, 16.12], [-5.73, 0.0, 16.94], [-4.3, 1.69, 17.76], [-5.73, 4.31, 19.1], [-4.3, 2.62, 19.92], [-5.73, 0.94, 20.73], [-4.3, 3.56, 22.07], [-5.73, 0.0, 22.89], [-4.3, 1.69, 23.71], [-5.73, 4.28, 25.02], [-4.3, 2.62, 25.86], [-5.74, 0.93, 26.62], [-4.29, 3.62, 27.97], [-5.72, 0.03, 28.69], [-4.3, 1.64, 29.46], [-2.86, 4.29, 7.19], [-1.43, 2.69, 8.15], [-2.86, 0.96, 8.83], [-1.43, 3.56, 10.22], [-2.86, 0.0, 11.01], [-1.43, 1.67, 11.83], [-2.86, 4.31, 13.15], [-1.43, 2.62, 13.96], [-2.86, 0.94, 14.78], [-1.43, 3.56, 16.12], [-2.86, 0.0, 16.94], [-1.43, 1.69, 17.76], [-2.86, 4.31, 19.1], [-1.43, 2.62, 19.92], [-2.86, 0.94, 20.73], [-1.43, 3.56, 22.07], [-2.86, 0.0, 22.89], [-1.43, 1.69, 23.71], [-2.86, 4.29, 25.02], [-1.43, 2.63, 25.85], [-2.85, 0.93, 26.63], [-1.43, 3.57, 28.03], [-2.87, 0.04, 28.7], [-1.48, 1.67, 29.63], [-8.59, 4.29, 7.19], [-7.16, 2.69, 8.15], [-8.59, 0.96, 8.83], [-7.16, 3.56, 10.22], [-8.59, 0.0, 11.01], [-7.16, 1.67, 11.83], [0.0, 4.31, 13.15], [-7.16, 2.62, 13.96], [0.0, 0.94, 14.78], [-7.16, 3.56, 16.12], [0.0, 0.0, 16.94], [-7.16, 1.69, 17.76], [0.0, 4.31, 19.1], [-7.16, 2.62, 19.92], [0.0, 0.94, 20.73], [-7.16, 3.56, 22.07], [0.0, 0.0, 22.89], [-7.16, 1.69, 23.71], [-0.0, 4.3, 25.04], [-7.17, 2.63, 25.84], [-0.0, 0.94, 26.66], [-7.17, 3.59, 27.99], [-0.0, 0.07, 28.76], [-7.11, 1.68, 29.56], [-0.54, 3.27, 46.32], [-2.01, 3.27, 46.57], [-2.54, 1.96, 45.89], [-4.16, 1.96, 45.8], [-0.41, 1.96, 44.19], [-2.02, 1.96, 44.24], [-2.54, 3.27, 43.46], [-4.16, 3.27, 43.43], [-0.4, 3.27, 41.88], [-2.02, 3.27, 41.9], [-2.54, 1.96, 41.1], [-4.17, 1.96, 41.09], [-0.4, 1.96, 39.53], [-2.02, 1.96, 39.54], [-2.54, 3.27, 38.75], [-4.17, 3.27, 38.73], [-0.4, 3.27, 37.18], [-2.02, 3.27, 37.19], [-2.54, 1.96, 36.39], [-4.17, 1.96, 36.38], [-0.39, 1.97, 34.84], [-2.02, 1.96, 34.84], [-2.56, 0.66, 34.1], [-4.17, 0.66, 34.01], [-0.39, 3.3, 32.47], [-2.02, 3.28, 32.49], [-2.51, 1.96, 31.78], [-4.11, 1.94, 31.59], [-4.83, 3.27, 46.32], [-6.3, 3.27, 46.57], [-6.83, 1.96, 45.89], [-8.46, 1.96, 45.8], [-4.71, 1.96, 44.19], [-6.31, 1.96, 44.24], [-6.83, 3.27, 43.46], [-8.46, 3.27, 43.43], [-4.69, 3.27, 41.88], [-6.32, 3.27, 41.9], [-6.84, 1.96, 41.1], [-8.46, 1.96, 41.09], [-4.69, 1.96, 39.53], [-6.32, 1.96, 39.54], [-6.84, 3.27, 38.75], [-8.46, 3.27, 38.73], [-4.69, 3.27, 37.18], [-6.32, 3.27, 37.19], [-6.84, 1.96, 36.39], [-8.46, 1.96, 36.38], [-4.69, 1.96, 34.83], [-6.31, 1.96, 34.84], [-6.85, 0.66, 34.09], [-8.46, 0.64, 34.07], [-4.68, 3.28, 32.38], [-6.29, 3.28, 32.45], [-6.97, 1.97, 31.85], [-8.48, 1.97, 31.89], [-0.54, 0.65, 46.32], [-2.01, 0.65, 46.57], [-2.54, 4.58, 45.89], [-4.16, 4.58, 45.8], [-0.41, 4.58, 44.19], [-2.02, 4.58, 44.24], [-2.54, 0.65, 43.46], [-4.16, 0.65, 43.43], [-0.4, 0.65, 41.88], [-2.02, 0.65, 41.9], [-2.54, 4.58, 41.1], [-4.17, 4.58, 41.09], [-0.4, 4.58, 39.53], [-2.02, 4.58, 39.54], [-2.54, 0.65, 38.75], [-4.17, 0.65, 38.73], [-0.4, 0.65, 37.18], [-2.02, 0.65, 37.19], [-2.54, 4.58, 36.39], [-4.17, 4.58, 36.38], [-0.4, 4.58, 34.86], [-2.03, 4.58, 34.84], [-2.56, 3.26, 34.09], [-4.17, 3.26, 34.0], [-0.39, 0.64, 32.49], [-2.02, 0.64, 32.51], [-2.66, 4.59, 31.98], [-4.13, 4.58, 31.67], [-4.83, 0.65, 46.32], [-6.3, 0.65, 46.57], [-6.83, 4.58, 45.89], [-8.46, 4.58, 45.8], [-4.71, 4.58, 44.19], [-6.31, 4.58, 44.24], [-6.83, 0.65, 43.46], [-8.46, 0.65, 43.43], [-4.69, 0.65, 41.88], [-6.32, 0.65, 41.9], [-6.84, 4.58, 41.1], [-8.46, 4.58, 41.09], [-4.69, 4.58, 39.53], [-6.32, 4.58, 39.54], [-6.84, 0.65, 38.75], [-8.46, 0.65, 38.73], [-4.69, 0.65, 37.18], [-6.32, 0.65, 37.19], [-6.84, 4.58, 36.39], [-8.46, 4.58, 36.38], [-4.68, 4.58, 34.82], [-6.3, 4.58, 34.83], [-6.85, 3.27, 34.09], [-8.46, 3.29, 34.07], [-4.68, 0.63, 32.41], [-6.3, 0.66, 32.47], [-6.97, 4.59, 31.94], [-8.45, 4.6, 31.7]], "relaxed_positions_A": [[-5.72, 4.29, 7.19], [-4.3, 2.69, 8.15], [-5.72, 0.96, 8.83], [-4.29, 3.56, 10.22], [-5.72, 0.0, 11.01], [-4.29, 1.67, 11.83], [-5.73, 4.31, 13.15], [-4.3, 2.62, 13.96], [-5.73, 0.94, 14.78], [-4.3, 3.56, 16.12], [-5.73, 0.0, 16.94], [-4.3, 1.69, 17.76], [-5.73, 4.31, 19.1], [-4.3, 2.62, 19.92], [-5.73, 0.94, 20.73], [-4.3, 3.56, 22.07], [-5.73, 0.0, 22.89], [-4.3, 1.69, 23.71], [-5.74, 4.28, 25.02], [-4.3, 2.61, 25.85], [-5.75, 0.93, 26.62], [-4.31, 3.56, 28.0], [-5.72, 0.01, 28.65], [-4.33, 1.58, 29.55], [-2.86, 4.29, 7.19], [-1.43, 2.69, 8.15], [-2.86, 0.96, 8.83], [-1.43, 3.56, 10.22], [-2.86, 0.0, 11.01], [-1.43, 1.67, 11.83], [-2.86, 4.31, 13.15], [-1.43, 2.62, 13.96], [-2.86, 0.94, 14.78], [-1.43, 3.56, 16.12], [-2.86, 0.0, 16.94], [-1.43, 1.69, 17.76], [-2.86, 4.31, 19.1], [-1.43, 2.62, 19.92], [-2.86, 0.94, 20.73], [-1.43, 3.56, 22.07], [-2.86, 0.0, 22.89], [-1.43, 1.69, 23.71], [-2.86, 4.28, 25.03], [-1.43, 2.61, 25.88], [-2.86, 0.93, 26.64], [-1.44, 3.54, 28.08], [-2.9, 0.03, 28.68], [-1.52, 1.64, 29.73], [-8.59, 4.29, 7.19], [-7.16, 2.69, 8.15], [-8.59, 0.96, 8.83], [-7.16, 3.56, 10.22], [-8.59, 0.0, 11.01], [-7.16, 1.67, 11.83], [0.0, 4.31, 13.15], [-7.16, 2.62, 13.96], [0.0, 0.94, 14.78], [-7.16, 3.56, 16.12], [0.0, 0.0, 16.94], [-7.16, 1.69, 17.76], [0.0, 4.31, 19.1], [-7.16, 2.62, 19.92], [0.0, 0.94, 20.73], [-7.16, 3.56, 22.07], [0.0, 0.0, 22.89], [-7.16, 1.69, 23.71], [-0.01, 4.3, 25.06], [-7.18, 2.61, 25.87], [-0.01, 0.94, 26.7], [-7.18, 3.54, 28.06], [-0.01, 0.07, 28.8], [-7.08, 1.64, 29.67], [-0.49, 3.3, 46.67], [-1.96, 3.3, 46.92], [-2.49, 1.99, 46.24], [-4.12, 1.99, 46.15], [-0.36, 1.99, 44.54], [-1.97, 1.99, 44.59], [-2.49, 3.3, 43.81], [-4.12, 3.3, 43.78], [-0.35, 3.3, 42.23], [-1.97, 3.3, 42.25], [-2.5, 1.99, 41.45], [-4.12, 1.99, 41.44], [-0.35, 1.99, 39.88], [-1.97, 1.99, 39.89], [-2.5, 3.3, 39.1], [-4.12, 3.3, 39.08], [-0.35, 3.3, 37.53], [-1.97, 3.3, 37.54], [-2.5, 1.99, 36.74], [-4.12, 1.99, 36.73], [-0.34, 1.99, 35.17], [-1.97, 1.99, 35.19], [-2.51, 0.68, 34.43], [-4.12, 0.67, 34.38], [-0.34, 3.31, 32.77], [-1.97, 3.31, 32.83], [-2.54, 1.98, 32.18], [-4.06, 1.99, 32.1], [-4.78, 3.3, 46.67], [-6.25, 3.3, 46.92], [-6.78, 1.99, 46.24], [-8.41, 1.99, 46.15], [-4.66, 1.99, 44.54], [-6.26, 1.99, 44.59], [-6.78, 3.3, 43.81], [-8.41, 3.3, 43.78], [-4.64, 3.3, 42.23], [-6.27, 3.3, 42.25], [-6.79, 1.99, 41.45], [-8.42, 1.99, 41.44], [-4.64, 1.99, 39.88], [-6.27, 1.99, 39.89], [-6.79, 3.3, 39.1], [-8.42, 3.3, 39.08], [-4.64, 3.3, 37.53], [-6.27, 3.3, 37.54], [-6.79, 1.99, 36.74], [-8.42, 1.99, 36.73], [-4.64, 1.99, 35.17], [-6.27, 1.99, 35.18], [-6.8, 0.68, 34.41], [-8.41, 0.67, 34.4], [-4.63, 3.3, 32.74], [-6.26, 3.29, 32.78], [-6.91, 1.98, 32.15], [-8.43, 1.99, 32.16], [-0.49, 0.68, 46.67], [-1.96, 0.68, 46.92], [-2.49, 4.61, 46.24], [-4.12, 4.61, 46.15], [-0.36, 4.61, 44.54], [-1.97, 4.61, 44.59], [-2.49, 0.68, 43.81], [-4.12, 0.68, 43.78], [-0.35, 0.68, 42.23], [-1.97, 0.68, 42.25], [-2.5, 4.61, 41.45], [-4.12, 4.61, 41.44], [-0.35, 4.61, 39.88], [-1.97, 4.61, 39.89], [-2.5, 0.68, 39.1], [-4.12, 0.68, 39.08], [-0.35, 0.68, 37.53], [-1.97, 0.68, 37.54], [-2.5, 4.61, 36.74], [-4.12, 4.61, 36.73], [-0.34, 4.61, 35.18], [-1.97, 4.61, 35.19], [-2.51, 3.29, 34.42], [-4.12, 3.3, 34.38], [-0.34, 0.67, 32.78], [-1.97, 0.66, 32.84], [-2.62, 4.61, 32.3], [-4.09, 4.61, 32.03], [-4.78, 0.68, 46.67], [-6.25, 0.68, 46.92], [-6.78, 4.61, 46.24], [-8.41, 4.61, 46.15], [-4.66, 4.61, 44.54], [-6.26, 4.61, 44.59], [-6.78, 0.68, 43.81], [-8.41, 0.68, 43.78], [-4.64, 0.68, 42.23], [-6.27, 0.68, 42.25], [-6.79, 4.61, 41.45], [-8.42, 4.61, 41.44], [-4.64, 4.61, 39.88], [-6.27, 4.61, 39.89], [-6.79, 0.68, 39.1], [-8.42, 0.68, 39.08], [-4.64, 0.68, 37.53], [-6.27, 0.68, 37.54], [-6.79, 4.61, 36.74], [-8.42, 4.61, 36.73], [-4.64, 4.61, 35.17], [-6.27, 4.61, 35.18], [-6.8, 3.29, 34.41], [-8.41, 3.31, 34.39], [-4.63, 0.67, 32.75], [-6.26, 0.68, 32.8], [-6.92, 4.61, 32.28], [-8.4, 4.61, 32.02]], "largest_force_eV_per_A": 0.053}, "notes_on_the_results": {"warnings": ["The joined cell has next to no gap in r²SCAN, so the offsets depend on how the states there are filled."]}, "run_times": ["structure search with the learned potential PET-MAD and D3 (184 atoms): 716 s on 16 vCPUs (AMD EPYC).", "r²SCAN+rVV10 potentials and edges of a bulk crystal in our DFT code, 2 runs (4 to 6 atoms): 3 to 11 s each on 16 vCPUs (AMD EPYC).", "HSE06 band edges of a bulk crystal in our DFT code, 2 runs (4 to 6 atoms): 4 to 8 s each on 16 vCPUs (AMD EPYC).", "r²SCAN+rVV10 relaxation of a slab in our DFT code, 3 runs (72 to 184 atoms): 51 to 1,134 s each on 16 vCPUs (AMD EPYC).", "r²SCAN+rVV10 single point of a slab in our DFT code, 3 runs (72 to 184 atoms): 46 to 212 s each on 16 vCPUs (AMD EPYC)."]}